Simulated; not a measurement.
{"property": "nucleation of a metal on a surface: a small cluster, flat against heaped", "metal": "W", "atoms": 3, "substrate": "monolayer h-BN", "series": ["W clusters on monolayer h-BN, by the number of atoms", "Clusters of 3 atoms on monolayer h-BN, by the metal", "Clusters of 3 W atoms, by the substrate"], "slab": "It's one free-standing layer. Its cell has 50 atoms.", "method": "Plane-wave PAW DFT in our DFT code, with a dipole correction, a 2×2 k-mesh and 0.03 eV of Gaussian smearing, from which the energies are extrapolated to none. r²SCAN+rVV10 (cutoff 510 eV) chose the structures. PBEsol (510 eV) and rev-vdW-DF2 (510 eV) relaxed those again wherever they give a value, with no wider search. Each of these has its own lattice constant. In our DFT code each final energy had a search for lower electronic states with collinear spins, which doesn't try every magnetic order. There is no spin–orbit, zero-point or thermal term, and no vibrations were calculated. The free atom is in each method's lowest state, which needn't be the real atom's.", "search": "The learned potentials PET-MAD-S v1.6.0 and PET-OMat-S v1.0.0 (with D3) and a third one relaxed 370 random, grown and altered starts, and any that split or came within 4.3 Å of its periodic image was dropped. r²SCAN+rVV10 at 450 eV on a 1×1 k-mesh shifted off Γ began to relax 16 of their low structures, and went on with 8, of which 4 had the full settings. A potential also chose some of the relaxations' steps, but every structure here ends on DFT's own forces (at most 0.06 eV/Å, or 0.08 in the other relaxed methods).", "definitions": "A cluster is heaped if an atom sits on top of others, or stands over 1.2 Å above one and clearly further from the slab, so an upright one counts. Any other is called flat, and can be tilted, puckered or even three-dimensional. Either may be a saddle. One under which a bond of the slab has parted counts apart, as reacted. Reactions, alloying and defects weren't searched for. But for their difference, the energies are of the lower of flat and heaped, and a positive binding is a gain.", "known_errors": "This method missed our own marks against measurements. In r²SCAN+rVV10, dimers' binding on metals had a median error of 47% (0.09 eV; always guessing the measured median gives 34%), too strong in 6 of 14, with the right sign in 10 of 11 changes over 0.1 eV. Lone atoms' binding, nearly all on metals, had a median error of 26% (0.53 eV; always guessing the measured median gives 15%), too strong in 21 of 26, with the right sign in 48 of 62 changes over 0.1 eV. Whether the flat cluster of six is the lower gave the observed wetting in 50 of 59 pairs, and wrongly said 'wets' in 9 and 'does not wet' in 0, while guessing that metals alone are wetted gets 50. No nitride, silica or passivated face was among these. A search of twice the effort from another seed, on 25 random pairs of this sort, ended over 0.1 eV lower for 8 of 129 structures and as much higher for 1 (by at most 1.2 eV, or 11% of that one's binding against free atoms). It found 6 forms that the first hadn't, and missed 3. With a denser mesh (and a metal one layer thicker) or a wider sheet, the binding per atom of 12 clusters of four against free atoms moved by at most 0.09 eV (2%). Heaped less flat moved by at most 0.11 eV (10% of its mean size), but for one case whose new search missed the lowest heap, by 2.0 eV.", "energies_eV": {"heaped less flat, for the whole cluster (positive if flat is lower)": {"r²SCAN+rVV10": 0.66}, "binding per atom, against lone adatoms": {"r²SCAN+rVV10": 2.96, "PBEsol": 3.93, "rev-vdW-DF2": 3.6}, "binding of the last atom, against a lone adatom": {"r²SCAN+rVV10": 5.02, "PBEsol": 6.27, "rev-vdW-DF2": 5.56}, "energy per atom over the bulk metal": {"r²SCAN+rVV10": 5.06, "PBEsol": 4.9, "rev-vdW-DF2": 4.78}, "binding per atom, against free atoms": {"r²SCAN+rVV10": 3.29, "PBEsol": 4.25, "rev-vdW-DF2": 3.95}}, "agreement_on_the_sign": {"binding per atom, against lone adatoms": "all 3 methods agree"}, "changes_of_form": ["In PBEsol the heaped cluster became flat.", "In rev-vdW-DF2 the heaped cluster became flat."], "structures_in_r²SCAN+rVV10": {"surface_cell_ang": [[12.5, 0.0], [6.25, 10.82]], "flat": {"shape": "planar", "raised_atoms": 0, "distances_between_neighbours_ang": [2.28, 2.29, 2.46], "each_atom's_nearest_in_the_slab_ang": ["N 2.23, B 2.48, B 2.53", "N 2.26, B 2.54, B 2.54", "N 2.22, B 2.48, B 2.52"], "heights_over_the_clean_slab's_highest_atom_but_H_ang": [2.44, 2.53, 2.43], "largest_move_of_a_slab_atom_but_H_ang": 0.42, "bader_charge_e": 0.75, "atoms'_Hirshfeld_moments_muB": [1.2, -0.6, 1.3], "moment_of_the_cell_muB": 2.0, "highest_filled_and_lowest_empty_level_on_the_mesh_from_the_vacuum_eV": [-4.28, -3.57], "binding_within_the_cluster_lifted_off_and_frozen_eV": 7.91, "binding_of_that_frozen_cluster_to_the_slab_eV": 1.98, "distance_to_its_periodic_image_ang": 10.0, "atoms_from_its_middle_ang": ["W 0.06 1.38 -0.03", "W 1.11 -0.64 0.06", "W -1.17 -0.75 -0.04"], "nearest_slab_atoms_ang": ["N -1.19 -0.78 -2.26", "N 0.09 1.44 -2.25", "N 1.36 -0.77 -2.18", "B -1.19 0.70 -2.05", "B 0.08 -1.52 -2.08", "B 1.37 0.71 -2.08", "B -2.43 -1.50 -2.46", "B 0.09 2.88 -2.45", "B 2.61 -1.49 -2.39", "N -2.44 1.42 -2.33"]}, "heaped": {"shape": "planar", "raised_atoms": 1, "distances_between_neighbours_ang": [2.22, 2.31, 2.31], "each_atom's_nearest_in_the_slab_ang": ["B 3.07, N 3.17", "B 3.64", "N 2.31, B 2.53"], "heights_over_the_clean_slab's_highest_atom_but_H_ang": [3.13, 3.66, 2.38], "largest_move_of_a_slab_atom_but_H_ang": 0.21, "bader_charge_e": 0.21, "atoms'_Hirshfeld_moments_muB": [0.3, 0.4, -0.7], "moment_of_the_cell_muB": 0.0, "highest_filled_and_lowest_empty_level_on_the_mesh_from_the_vacuum_eV": [-4.02, -3.18], "binding_within_the_cluster_lifted_off_and_frozen_eV": 8.14, "binding_of_that_frozen_cluster_to_the_slab_eV": 1.09, "distance_to_its_periodic_image_ang": 10.4, "atoms_from_its_middle_ang": ["W 1.21 -0.48 0.08", "W -0.24 1.13 0.60", "W -0.97 -0.65 -0.68"], "nearest_slab_atoms_ang": ["N -0.96 -0.10 -2.92", "B 0.33 -0.83 -2.84", "B -2.22 -0.82 -3.07", "B -0.95 1.37 -2.96", "N -2.20 -2.26 -3.01", "N 0.31 -2.28 -3.00", "N 1.57 -0.09 -3.05", "B -0.94 -2.99 -3.02"]}}, "lone_adatom": {"binding_against_the_free_atom_eV": {"r²SCAN+rVV10": 0.34, "PBEsol": 0.32, "rev-vdW-DF2": 0.35}, "in_r²SCAN+rVV10": {"each_atom's_nearest_in_the_slab_ang": ["N 2.71, B 3.06, B 3.07, B 3.07"], "heights_over_the_clean_slab's_highest_atom_but_H_ang": [2.71], "largest_move_of_a_slab_atom_but_H_ang": 0.01, "bader_charge_e": 0.08, "atoms'_Hirshfeld_moments_muB": [5.5], "moment_of_the_cell_muB": 6.0, "highest_filled_and_lowest_empty_level_on_the_mesh_from_the_vacuum_eV": [-3.95, -2.05]}}, "free_atom's_unpaired_electrons": {"r²SCAN+rVV10": 6.0, "PBEsol": 6.0, "rev-vdW-DF2": 6.0, "HSE06+D3(BJ)": 6.0, "r²SCAN+rVV10 in VASP": 6.0}, "bulk_metal_cohesive_energy_eV": {"r²SCAN+rVV10": 8.35, "PBEsol": 9.14, "rev-vdW-DF2": 8.73}, "clean_slab_in_r²SCAN+rVV10": {"band_edges_from_the_vacuum_on_a_3x3_mesh_through_Gamma_eV": [-6.04, -0.84]}, "other_runs": "Those of the lone adatom, the clean slab and the other references are in this pair's record of two atoms, and each smaller cluster's in its own.", "run_times": ["relaxations with a learned potential, and not DFT, 4 runs (53 atoms): 1 to 18 s each on one shared H100.", "search for a cluster's structures on the learned potential PET-MAD-S v1.6.0 (53 atoms): 207 s on 8 vCPUs (Intel Xeon).", "search for a cluster's structures on the learned potential PET-OMat-S v1.0.0 (53 atoms): 206 s on 8 vCPUs (AMD EPYC).", "r²SCAN+rVV10 points of a first look at a cluster, in our DFT code, 9 runs (53 atoms): 74 to 113 s each on 8 vCPUs (AMD EPYC).", "r²SCAN+rVV10 points of a first look at a cluster (first steps chosen on PET-MAD-S v1.6.0, corrected to them), in our DFT code, 5 runs (53 atoms): 106 to 131 s each on 8 vCPUs (AMD EPYC).", "r²SCAN+rVV10 points of a first look at a cluster (first steps chosen on PET-OMat-S v1.0.0, corrected to them), in our DFT code, 2 runs (53 atoms): 96 to 105 s each on 8 vCPUs (AMD EPYC).", "r²SCAN+rVV10 points that relax a cluster (first steps chosen on PET-MAD-S v1.6.0, corrected to them), in our DFT code, 5 runs (53 atoms): 93 to 296 s each on 8 vCPUs (AMD EPYC).", "r²SCAN+rVV10 points that relax a cluster, in our DFT code, 2 runs (53 atoms): 103 to 106 s each on 8 vCPUs (AMD EPYC).", "r²SCAN+rVV10 points that relax a cluster (first steps chosen on PET-OMat-S v1.0.0, corrected to them), in our DFT code (53 atoms): 73 s on 8 vCPUs (AMD EPYC).", "r²SCAN+rVV10 points that relax a cluster, with the search for lower states (first steps chosen on PET-OMat-S v1.0.0, corrected to them), in our DFT code (53 atoms): 129 s on 16 vCPUs (AMD EPYC).", "r²SCAN+rVV10 points that relax a cluster, with the search for lower states (first steps chosen on PET-MAD-S v1.6.0, corrected to them), in our DFT code, 3 runs (53 atoms): 212 to 302 s each on 16 vCPUs (AMD EPYC).", "PBEsol points that relax a cluster, with the search for lower states (first steps chosen on PET-OMat-S v1.0.0, corrected to them), in our DFT code (53 atoms): 98 s on 16 vCPUs (AMD EPYC).", "rev-vdW-DF2 points that relax a cluster, with the search for lower states (first steps chosen on PET-OMat-S v1.0.0, corrected to them), in our DFT code (53 atoms): 166 s on 16 vCPUs (AMD EPYC).", "r²SCAN+rVV10 single points of a cluster lifted off its slab, with the search for lower states, in our DFT code, 2 runs (3 atoms): 104 to 139 s each on 8 vCPUs (AMD EPYC).", "PBEsol points that relax a cluster, with the search for lower states (first steps chosen on PET-MAD-S v1.6.0, corrected to them), in our DFT code (53 atoms): 276 s on 16 vCPUs (AMD EPYC).", "rev-vdW-DF2 points that relax a cluster, with the search for lower states (first steps chosen on PET-MAD-S v1.6.0, corrected to them), in our DFT code (53 atoms): 318 s on 16 vCPUs (AMD EPYC).", "rev-vdW-DF2 points that relax a cluster, with the search for lower states, in our DFT code (53 atoms): 78 s on 16 vCPUs (AMD EPYC)."]}